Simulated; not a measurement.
{"material": "R-3m Bi₄Se₃(0001) on P4₂/nmc HfO₂(101)", "family": "metals on semiconductors and insulators", "design": {"substrate": "HfO2 P4_2/nmc", "film": "Bi4Se3", "fit": 1}, "method": "One abrupt interface between two stoichiometric slabs in vacuum, at 0 K, with the film strained to the substrate. Indices are on the axes of each space group's standard setting. Each crystal was relaxed beforehand in r²SCAN+rVV10 in VASP. The learned potential PET-MAD ranked its faces and endings, and with D3 chose the arrangement, and but for magnetic metals and some other magnets set the film's thinning and inner displacements and each slab's far face, which DFT holds as they are. r²SCAN+rVV10 in our DFT code (PAW, 480 eV, dipole correction) relaxed up to 6 Å on each side of the interface, and the same atoms of each slab alone, for up to three pairs of endings. The values are those of the pair with the highest work of separation less the cost of its two cuts, which is the potential's less what the bare slabs gain in DFT. Band edges are those of the unstrained bulk crystals in HSE06, plus any spin–orbit shift from r²SCAN in VASP, lined up by the atoms' potentials in each slab's middle, and followed to the interface along any field there.", "check_against_measurements": {"summary": "The barriers were compared with published measurements on 249 pairs, whatever face was measured and with a pair's two barriers related by its measured gap, and were 0.45 eV off for electrons and 0.53 for holes (root mean square), with the largest misses on wide gaps. Their differences between two substrates under one metal beat predicting none, though for electrons only narrowly without the gaps of over 5 eV, but those between two metals on one substrate didn't: they were 0.44 eV off against 0.38, though 70% of those measured at 0.2 eV or more had the right sign. The works were compared with those of 62 pairs, mostly from liquid drops on ceramics or glass and then raised by 28% (the median by which the solid metals' calculated surface energies exceed their liquids' measured surface tensions), and were 0.76 J/m² too high on average, most of all on nitrides, SiC and diamond, and their differences were worse than predicting none (1.04 against 0.54 J/m²). The dipole is unchecked. Where two metals' barriers were calculated to differ by 0.65 eV or more, the measured difference was typically a third of that, so a ranking of metals is the calculation's, and may not hold in real contacts. The 25 electron barriers that were calculated at 0.6 eV or less, with 1.5 eV or more for holes, were 0.5 eV too low on average. About a fifth of the library was added after this comparison: most of its magnets, ordered alloys and semimetals, every crystal of over 24 atoms, and those with Pr, Nd or a noble gas. Eleven electron barriers with those metals, seven of them Cr's, were then 0.77 eV off, or 0.43 without Cr on BN, which was 2.2 eV too low. Three more were stopped unfinished.", "properties": {"electron barrier": {"bar": "missed, with an error in a change of substrate of 0.63 eV, against a bar of 0.40 and 1.31 for predicting no change", "least_change_taken_as_resolved": "0.65 eV"}, "hole barrier": {"bar": "missed, with an error in a change of substrate of 0.80 eV, against a bar of 0.40 and 1.71 for predicting no change", "least_change_taken_as_resolved": "0.8 eV"}}, "failed": {"a barrier's change between two metals on one substrate": "an error of 0.44 eV, against a bar of 0.40 and 0.38 for predicting no change", "work of separation": "an error in a change of 1.04 J/m², against a bar of 0.45 and 0.54 for predicting no change"}}, "known_limit": "Against measurements of liquid metals on crystals with a gap, this method's works of separation did worse than predicting no change. They are those of ideal, clean faces, and can be many times the measured ones, above all on diamond, SiC and nitrides.", "warnings": ["Nothing tests how far the two crystals would react in time, or whether this interface could be grown. Other faces, endings or oxygen contents can give very different values."], "caution": "Some of these results are doubtful; see the notes after them.", "substrate": {"formula": "HfO2", "space_group": "P4_2/nmc", "lattice_lengths_A": [3.564, 3.564, 5.152], "face": "(101)", "cells_in_the_ending": 1, "outer_planes_before_relaxing": "O₂, Hf₂ at 0.9 Å, O₂ at 1.6 Å, O₂ at 3.1 Å", "on_the_relaxed_bare_face": "each element's outermost atom lies at a depth of 0.0 Å for O and 0.8 Å for Hf", "hse06_gap_eV": 6.3, "r2scan_rvv10_gap_without_spin_orbit_coupling_eV": 5.16, "spin_orbit_coupling_included": true, "bare_ionisation_energy_eV": 8.32, "bare_electron_affinity_eV": 2.02}, "film": {"formula": "Bi4Se3", "space_group": "R-3m", "lattice_lengths_A": [4.275, 4.275, 40.73], "face": "(0001)", "cells_in_the_ending": 1, "outer_planes_before_relaxing": "Bi, Bi at 1.7 Å", "on_the_relaxed_bare_face": "each element's outermost atom lies at a depth of 0.0 Å for Bi and 4.6 Å for Se", "note": "The lattice lengths are the unstrained crystal's, and the bare levels the strained film's.", "bare_work_function_eV": 4.11}, "fit": "3 cells of Bi₄Se₃(0001) on 2 of HfO₂(101), with [1-100] along [010], in 44.7 Å² and 105 atoms; the film is strained by −2.3% and −3.7% in the plane and +5.3% along its normal", "values": {"electron_barrier_eV": 2.21, "hole_barrier_eV": 4.09, "work_of_separation_J_per_m2": 0.37, "shortest_distance_across_A": 3.14, "interface_dipole_eV": -0.12}, "standard_errors": {}, "definitions": {"electron_barrier_eV": "The substrate's conduction edge less the Fermi level.", "hole_barrier_eV": "The Fermi level less the substrate's valence edge.", "work_of_separation_J_per_m2": "The energy to part the interface into two relaxed slabs, with the film still strained.", "shortest_distance_across_A": "The shortest distance between an atom of the substrate and one of the film.", "interface_dipole_eV": "How far joining raises the film's levels against the substrate's, from where a common vacuum level puts them."}, "search": ["the learned potential PET-MAD, with D3's dispersion, relaxed 32 placings of 2 pairs of endings, and has a work of separation of 0.40 J/m² for this one", "HfO₂ ends, before relaxing and in one cell of its face, in O₂, Hf₂ at 0.9 Å, O₂ at 1.6 Å, O₂ at 3.1 Å", "Bi₄Se₃ ends, before relaxing and in one cell of its face, in Bi, Bi at 1.7 Å"], "other_endings": ["in the same DFT with Bi₄Se₃ ending in Se, Bi at 1.5 Å, which ranks 0.06 J/m² behind: electron barrier 2.61 eV, hole barrier 3.70 eV, dipole −0.04 eV and work of separation 0.31 J/m², with a bare work function of 4.58 eV for Bi₄Se₃ and Se–O nearest across (its joined cell's furthest atom, of O, moved 0.33 Å)"], "bonding": "shortest distance across 3.14 Å (Bi–O, the film's atom first); contacts within 1.17 times their covalent radii and 0.7 Å of both atoms' shortest: Bi–Hf 2.2 per nm² at 3.73 Å", "structure": {"cell_A": [[-7.128, 0.0, 0.0], [-3.564, -6.265, 0.0], [0.0, 0.0, 48.0]], "symbols": "O O Hf Hf O O O O Hf Hf O O O O Hf Hf O O O O Hf Hf O O O O Hf Hf O O O O Hf Hf O O O O Hf Hf O O O O Hf Hf O O O O Hf Hf O O O O Hf Hf O O O O Hf Hf O O O O Hf Hf O O O O Hf Hf O O O O Hf Hf O O Se Bi Se Bi Se Bi Bi Se Bi Se Bi Se Bi Bi Se Bi Se Bi Se Bi Bi", "substrate_atoms": 84, "positions_from_the_learned_potential_A": [[-5.36, -0.58, 7.15], [-7.13, -4.03, 7.36], [-7.12, -1.74, 8.08], [-5.35, -4.96, 7.99], [-5.34, -2.62, 8.67], [-7.13, -6.15, 8.91], [-5.35, -4.76, 10.05], [-7.13, -2.0, 10.32], [-7.13, -5.99, 10.96], [-5.35, -2.88, 10.91], [-5.35, -0.59, 11.54], [-7.13, -4.12, 11.81], [-5.35, -2.7, 13.0], [-7.13, -6.24, 13.28], [-7.13, -3.96, 13.87], [-5.35, -0.83, 13.87], [-5.35, -4.82, 14.46], [-7.13, -2.1, 14.75], [-5.35, -0.67, 15.93], [-7.13, -4.22, 16.21], [-7.13, -1.94, 16.8], [-5.35, -5.07, 16.8], [-5.35, -2.79, 17.39], [-7.13, -0.07, 17.68], [-5.35, -4.91, 18.86], [-7.13, -2.19, 19.14], [-7.13, -6.17, 19.73], [-5.35, -3.04, 19.73], [-5.35, -0.76, 20.32], [-7.13, -4.31, 20.61], [-5.37, -2.89, 21.81], [-7.13, -0.14, 22.09], [-7.12, -4.13, 22.68], [-5.34, -1.02, 22.63], [-5.32, -4.97, 23.33], [-7.18, -2.26, 23.56], [-5.37, -0.89, 24.68], [-7.12, -4.39, 24.99], [-7.14, -2.06, 25.6], [-5.28, -5.21, 25.51], [-5.35, -3.0, 26.25], [-7.14, -0.17, 26.44], [-1.8, -0.58, 7.15], [-3.56, -4.03, 7.36], [-3.55, -1.74, 8.08], [-8.92, -4.96, 7.99], [-1.78, -2.62, 8.67], [-3.57, -6.15, 8.91], [-8.91, -4.76, 10.05], [-3.56, -2.0, 10.32], [-3.56, -5.99, 10.96], [-1.78, -2.88, 10.91], [-1.78, -0.59, 11.54], [-3.56, -4.12, 11.81], [-1.78, -2.7, 13.0], [-3.56, -6.24, 13.28], [-3.56, -3.96, 13.87], [-1.78, -0.83, 13.87], [-8.91, -4.82, 14.46], [-3.56, -2.1, 14.75], [-1.78, -0.67, 15.93], [-3.56, -4.22, 16.21], [-3.56, -1.94, 16.8], [-8.91, -5.07, 16.8], [-1.78, -2.79, 17.39], [-3.56, -0.07, 17.68], [-8.91, -4.91, 18.86], [-3.56, -2.19, 19.14], [-3.56, -6.17, 19.73], [-1.78, -3.04, 19.73], [-1.78, -0.76, 20.32], [-3.56, -4.31, 20.61], [-1.78, -2.9, 21.8], [-3.55, -0.13, 22.09], [-3.54, -4.13, 22.67], [-1.78, -1.03, 22.65], [-8.9, -5.01, 23.31], [-3.57, -2.25, 23.53], [-1.84, -0.83, 24.71], [-3.53, -4.34, 24.99], [-3.56, -2.05, 25.59], [-8.87, -5.32, 25.54], [-1.78, -2.91, 26.29], [-3.72, -0.21, 26.51], [-5.54, -6.12, 40.85], [-7.93, -1.94, 39.31], [-6.76, -4.03, 37.35], [-5.58, -1.95, 35.47], [-7.98, -1.95, 33.91], [-6.8, -4.04, 31.08], [-5.55, -6.06, 29.24], [-9.11, -4.03, 40.85], [-7.93, -6.12, 39.31], [-3.19, -1.94, 37.35], [-5.58, -6.12, 35.47], [-7.96, -6.13, 33.91], [-3.22, -1.94, 30.92], [-9.18, -4.14, 29.27], [-5.54, -1.94, 40.85], [-4.36, -4.03, 39.31], [-10.32, -6.12, 37.35], [-9.15, -4.04, 35.47], [-4.41, -4.02, 33.91], [-10.38, -6.11, 31.18], [-5.72, -1.89, 29.29]], "relaxed_positions_A": [[-5.36, -0.58, 7.15], [-7.13, -4.03, 7.36], [-7.12, -1.74, 8.08], [-5.35, -4.96, 7.99], [-5.34, -2.62, 8.67], [-7.13, -6.15, 8.91], [-5.35, -4.76, 10.05], [-7.13, -2.0, 10.32], [-7.13, -5.99, 10.96], [-5.35, -2.88, 10.91], [-5.35, -0.59, 11.54], [-7.13, -4.12, 11.81], [-5.35, -2.7, 13.0], [-7.13, -6.24, 13.28], [-7.13, -3.96, 13.87], [-5.35, -0.83, 13.87], [-5.35, -4.82, 14.46], [-7.13, -2.1, 14.75], [-5.35, -0.67, 15.93], [-7.13, -4.22, 16.21], [-7.13, -1.94, 16.8], [-5.35, -5.07, 16.8], [-5.35, -2.79, 17.39], [-7.13, -0.07, 17.68], [-5.35, -4.91, 18.86], [-7.13, -2.19, 19.14], [-7.13, -6.17, 19.73], [-5.35, -3.04, 19.73], [-5.35, -0.76, 20.32], [-7.13, -4.31, 20.61], [-5.39, -2.88, 21.8], [-7.13, -0.17, 22.08], [-7.1, -4.14, 22.7], [-5.32, -1.0, 22.63], [-5.29, -4.97, 23.32], [-7.22, -2.28, 23.59], [-5.37, -0.9, 24.66], [-7.11, -4.46, 24.98], [-7.13, -2.07, 25.62], [-5.21, -5.17, 25.51], [-5.34, -3.04, 26.2], [-7.15, -0.16, 26.4], [-1.8, -0.58, 7.15], [-3.56, -4.03, 7.36], [-3.55, -1.74, 8.08], [-8.92, -4.96, 7.99], [-1.78, -2.62, 8.67], [-3.57, -6.15, 8.91], [-8.91, -4.76, 10.05], [-3.56, -2.0, 10.32], [-3.56, -5.99, 10.96], [-1.78, -2.88, 10.91], [-1.78, -0.59, 11.54], [-3.56, -4.12, 11.81], [-1.78, -2.7, 13.0], [-3.56, -6.24, 13.28], [-3.56, -3.96, 13.87], [-1.78, -0.83, 13.87], [-8.91, -4.82, 14.46], [-3.56, -2.1, 14.75], [-1.78, -0.67, 15.93], [-3.56, -4.22, 16.21], [-3.56, -1.94, 16.8], [-8.91, -5.07, 16.8], [-1.78, -2.79, 17.39], [-3.56, -0.07, 17.68], [-8.91, -4.91, 18.86], [-3.56, -2.19, 19.14], [-3.56, -6.17, 19.73], [-1.78, -3.04, 19.73], [-1.78, -0.76, 20.32], [-3.56, -4.31, 20.61], [-1.78, -2.89, 21.79], [-3.54, -0.13, 22.07], [-3.5, -4.13, 22.68], [-1.77, -1.03, 22.68], [-8.89, -5.03, 23.26], [-3.57, -2.25, 23.51], [-1.91, -0.8, 24.73], [-3.47, -4.33, 24.95], [-3.54, -2.05, 25.59], [-8.84, -5.37, 25.59], [-1.75, -2.91, 26.27], [-3.85, -0.29, 26.58], [-5.63, -6.14, 40.71], [-8.01, -1.96, 39.17], [-6.84, -4.05, 37.21], [-5.67, -1.97, 35.33], [-8.06, -1.98, 33.76], [-6.91, -4.07, 31.0], [-5.63, -6.04, 29.12], [-9.19, -4.05, 40.71], [-8.01, -6.14, 39.17], [-3.28, -1.97, 37.21], [-5.67, -6.15, 35.33], [-8.05, -6.16, 33.76], [-3.32, -1.94, 30.75], [-9.27, -4.21, 29.17], [-5.63, -1.96, 40.71], [-4.45, -4.05, 39.17], [-10.4, -6.14, 37.21], [-9.23, -4.06, 35.33], [-4.49, -4.04, 33.75], [-10.51, -6.12, 31.1], [-5.86, -1.92, 29.21]], "largest_force_eV_per_A": 0.063}, "notes_on_the_results": {"warnings": ["Bi₄Se₃ has few states at its Fermi level, which its faces, strain or doping can therefore move, and it's calculated without spin–orbit coupling."]}, "run_times": ["structure search with the learned potential PET-MAD and D3 (105 atoms): 245 s on 16 vCPUs (AMD EPYC).", "r²SCAN+rVV10 potentials and edges of a bulk crystal in our DFT code (6 atoms): 4 s on 16 vCPUs (AMD EPYC).", "HSE06 band edges of a bulk crystal in our DFT code (6 atoms): 7 s on 16 vCPUs (AMD EPYC).", "r²SCAN+rVV10 relaxation of a slab in our DFT code, 5 runs (21 to 105 atoms): 49 to 1,318 s each on 16 vCPUs (AMD EPYC, Intel Xeon).", "r²SCAN+rVV10 single point of a slab in our DFT code, 3 runs (84 to 105 atoms): 198 to 612 s each on 60 vCPUs (AMD EPYC, Intel Xeon).", "r²SCAN+rVV10 single point of a slab in our DFT code, 2 runs (21 atoms): 52 to 75 s each on 16 vCPUs (AMD EPYC)."]}